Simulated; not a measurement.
{"formula": "Pa2CoC2", "space_group": "I4/mmm", "property": "plasma frequency and Fermi velocity", "method": {"name": "r²SCAN", "program": "The DFT code and BoltzTraP2 26.3.1", "known_error": "In our tests on 28 metals, its plasma frequencies missed the measured ones by 13% in the median and were mostly too high, most of all in the magnets Fe and FeSn, at 1.7 and 2.6 times the measured."}, "notes": ["BoltzTraP2 interpolated the bands from 330 irreducible k-points. The sums over the Fermi surface are at 300 K, without spin–orbit coupling. The plasma frequency is Drude's, unscreened. All electrons are taken to have one mean free path λ, which isn't calculated. Correlations that make electrons heavier are left out.", "In reality an actinide's 5f bands are much changed by spin–orbit coupling and by correlation, which are left out, so these figures are only a rough guide wherever those bands reach the Fermi level.", "These are the figures of the magnetic order that is given, and can change much with that order.", "The remaining notes are on the crystal's structure and ground state.", "Few compounds of Pa have been made, so a missing competing phase is likelier than usual.", "DFT can miss strong correlation in the 5f bands of protactinium, so the real states at the Fermi level may be quite different.", "r²SCAN can give a metal moments that are too large, or that the real one lacks, and can choose the wrong order."], "values": {"plasma_frequency_eV": 2.74, "rms_fermi_velocity_1e5_m_per_s": 2.93, "resistivity_times_mean_free_path_1e-16_ohm_m2": 20.8, "lowest_plasma_frequency_eV": 1.37, "highest_plasma_frequency_eV": 3.21, "resistivity_times_mean_free_path_along_best_axis_1e-16_ohm_m2": 15.8, "resistivity_times_mean_free_path_along_worst_axis_1e-16_ohm_m2": 57.6}, "structure": {"cell": {"a": 3.555, "c": 12.21}, "sites": [["Pa", "4e", 0, 0, 0.3542], ["Co", "2a", 0, 0, 0], ["C", "4e", 0, 0, 0.1636]], "relaxed_in": "r²SCAN", "starting_structure": "a guess, made by putting other elements into another crystal's structure, and relaxing or resizing it with learned potentials"}, "ground_state": {"method": "r²SCAN", "program": "dft", "energy_above_hull_meV_per_atom": 0, "magnetic_order": "antiferromagnetic"}, "notes_on_the_results": {"notes": ["The plasma frequency is 3.21 eV in the ab plane and 1.37 along c, with a root mean square of 2.74. On their own k-mesh, these sums have 0.52 states per eV and atom at the Fermi level.", "The resistivity times λ is 15.8 × 10⁻¹⁶ Ω m² in the ab plane and 57.6 along c, with a harmonic mean of 20.8."]}, "run_times": {"this_property": ["r²SCAN single point with band energies, 5 runs (10 atoms, 600 k-points, spin-polarised): from 10 s (bands at 330 k-points) to 46 s (bands at 320 k-points) on 16 vCPUs, summing to 2.2 min.", "BoltzTraP2, band interpolation and Boltzmann transport, 3 runs (10 atoms, 10 bands): from 5 s (140 irreducible k-points) to 6 s (60 irreducible k-points) on 4 vCPUs (AMD EPYC), summing to 16 s.", "Together these used 36 vCPU-minutes."]}}